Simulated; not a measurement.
{"title": "Diffusion of Al through IrSi, as an interstitial", "series": ["Al in silicides, between the sites", "Guests in IrSi, between the sites"], "method": "Plane-wave PAW DFT in our DFT code, in a neutral periodic cell of the ideal crystal, of fixed size, at 0 K, with no zero-point energy or spin–orbit coupling. The learned potential PET-OMat-S 1.0 proposed starting structures, and gives none of the values. r²SCAN relaxed them with quicker settings: a 2×2×2 k-mesh, a smearing of 0.2 eV, coarser grids, larger cores for a host's late metals, and plane waves that fade out around 390 eV. r²SCAN's energies are single points at those structures, on a 6×6×5 mesh (interpolated from a coarser one) with that cutoff at 570 eV and a search for lower electronic and magnetic states, and are extrapolated from a smearing of 0.1 eV to none. PBEsol, RPBE and optB86b-vdW gave single points on the coarse mesh, with spin only where r²SCAN has moments and with those structures stretched to each one's own lattice, and take r²SCAN's correction for the mesh.", "search": "The potential found 12 forms and tried 69 paths between them. r²SCAN then made 18 relaxations, screened the saddles that could matter by single points, and made 6 climbing-image elastic bands, from bent starts. No saddle's vibrations were calculated. The search lets the guest push out a host atom that stays near, but adds no other defect to the ideal crystal. This is diffusion through the perfect lattice, while in a real film grain boundaries are often much faster.", "definitions": "The migration barrier is the highest saddle of the lowest path found on which the guest can travel without end, over the defect's lowest form. The highest saddle over the guest's own element is the solution energy plus the barrier. The guest comes from face-centred cubic Al. A relaxation volume is by how much the defect would swell the crystal at a fixed shape (which the bulk modulus also assumes), and directions are on the conventional cell's three axes.", "known_errors": "Interstitials' barriers in compounds haven't been checked against measurements. In tests, a final mesh 1.6 times as dense moved 9 barriers by 0.01 eV on average (0.4% of their size, and 0.03 eV at most), and 21 vacancies' formation energies by 0.03 eV on average (1.4% of their size, and 0.13 eV at most). Cells of twice the size moved 14 barriers by 0.09 eV on average (3.0% of their size, and 0.39 eV at most), and 12 vacancies' formation energies by 0.07 eV on average (2.3% of their size, and 0.29 eV at most). VASP in our DFT code's place moved 7 barriers by 0.01 eV on average (0.3% of their size, and 0.02 eV at most), and 4 vacancies' formation energies by 0.01 eV on average (0.3% of their size, and 0.02 eV at most). The search can miss a lower path or form. Of 53 routes that a test searched again, twice as hard and with other potentials, 4 ended with a saddle or a resting form over 0.1 eV lower, and 2 with one that much higher, by up to 23% of the barrier. ", "host": {"name": "IrSi", "structure": "MnP type", "space_group": "Pnma (62)", "r²SCAN lattice constants, Å": [5.54, 3.259, 6.265], "r²SCAN bulk modulus, GPa": 242, "supercell": "96 sites, at least 11.61 Å from their images", "formation energy, eV per atom": {"r²SCAN": -0.73, "PBEsol": -0.73, "RPBE": -0.66, "optB86b-vdW": -0.65}, "r²SCAN mean Bader charges, e": {"Ir": -1.32, "Si": 1.32}, "r²SCAN chemical potentials, in eV from the pure elements'": {"Ir-rich": {"Ir": 0.0, "Si": -1.46}, "Si-rich": {"Ir": -1.46, "Si": 0.0}}}, "values": {"migration barrier, eV": {"r²SCAN": 0.6, "PBEsol": 0.38, "RPBE": 0.48, "optB86b-vdW": 0.54}, "solution energy, eV": {"r²SCAN": 1.18, "PBEsol": 1.49, "RPBE": 1.17, "optB86b-vdW": 1.16}, "highest saddle over the guest's own element, eV": {"r²SCAN": 1.78, "PBEsol": 1.87, "RPBE": 1.66, "optB86b-vdW": 1.7}, "directions": "That barrier is for travel along [0 1 0] or any equivalent.", "migration barrier within the (1 0 0) plane or any equivalent, eV": {"r²SCAN": 0.87, "PBEsol": 0.78, "RPBE": 0.76, "optB86b-vdW": 0.79}, "migration barrier in all three dimensions, eV": {"r²SCAN": 1.54, "PBEsol": 1.39, "RPBE": 1.34, "optB86b-vdW": 1.45}, "agreement": "r²SCAN, PBEsol, RPBE and optB86b-vdW put the migration barrier from 0.38 to 0.60 eV, a spread of 37% of r²SCAN's value."}, "rates": {"about": "Each is log₁₀ of a rate in s⁻¹, as ν exp(−E/kT) with that functional's energy. ν is 3.7 THz, the frequency in a sine-shaped well of the limiting hop's r²SCAN height, length and mass. That leaves out the entropy and the number of equivalent hops, which can add two or more decades, and an error of 0.1 eV is 0.75 decades at 400 °C.", "one interstitial's passages over the highest saddle": {"100 °C": {"r²SCAN": 4.4, "PBEsol": 7.5, "RPBE": 6.1, "optB86b-vdW": 5.2}, "400 °C": {"r²SCAN": 8.0, "PBEsol": 9.7, "RPBE": 9.0, "optB86b-vdW": 8.5}, "800 °C": {"r²SCAN": 9.7, "PBEsol": 10.8, "RPBE": 10.3, "optB86b-vdW": 10.0}}}, "the lowest form, in r²SCAN": {"form": "The guest lies off the sites, 1.94 Å from the nearest.", "guest's nearest atoms' distances, Å": {"Si": [2.32, 2.32, 2.37, 2.45], "Ir": [2.45, 2.45, 2.47, 2.47, 2.51, 2.61]}, "guest's Bader charge, e": 2.36, "guest's Bader volume, Å³": 3.3, "guest's moment, μB": 0.0, "relaxation volume, Å³": 16.0, "atoms around the guest (x y z from it, Å)": "Si 0.28 -1.95 -1.23; Si 0.28 1.95 -1.23; Si -0.71 0.00 2.26; Ir -1.53 -1.78 0.68; Ir -1.53 1.78 0.68; Si 2.45 0.00 -0.10; Ir 1.25 1.79 1.15; Ir 1.25 -1.79 1.15; Ir -1.62 0.00 -1.92; Ir 1.14 0.00 -2.35; Si -3.33 0.00 -0.21"}, "the highest saddle, in r²SCAN": {"on a hop in which": "an atom of Si moves 2.04 Å and the guest moves 1.87 Å", "guest's nearest atoms' distances, Å": {"Ir": [2.37, 2.39, 2.53, 2.54], "Si": [2.4, 2.47, 2.77, 2.99, 3.0]}, "guest's Bader charge, e": 2.21, "guest's Bader volume, Å³": 4.6, "guest's moment, μB": 0.0, "relaxation volume, Å³": 16.4, "atoms around the guest (x y z from it, Å)": "Ir 1.02 0.82 1.97; Ir -1.86 0.74 1.31; Si -0.21 0.67 -2.29; Si 2.21 -0.98 0.54; Ir 0.99 -1.28 -1.94; Ir -1.80 -1.04 -1.47; Si -0.05 -2.74 -0.40; Si -0.76 -0.92 2.74; Si 1.94 2.27 0.28; Ir -1.75 2.34 -1.46; Ir -1.80 -2.45 1.23; Ir 0.98 -2.66 1.80; Ir 1.03 2.56 -1.95"}, "path": {"about": "Energies here are r²SCAN's with the quicker settings, over form A, which is the lowest with the final ones. These hops can be repeated without end, and each round advances the guest by 3.26 Å along [0 1 0] on average.", "forms": {"A": {"energy, eV": 0.0, "form": "The guest lies off the sites, 1.94 Å from the nearest."}, "B": {"energy, eV": 0.15, "form": "The guest is on a site of Si, 0.21 Å from its centre. An atom of Si (2.4 Å from the guest) lies off the sites, 2.32 Å from an atom of Si."}}, "hops": [{"from": "A", "to": "B", "in which": "an atom of Si moves 2.04 Å and the guest moves 1.87 Å", "top, eV": 0.59}, {"from": "B", "to": "A", "in which": "an atom of Si moves 2.04 Å and the guest moves 1.87 Å", "top, eV": 0.59}]}, "run_times": ["r²SCAN relaxation of the perfect supercell, in our DFT code (96 atoms): 40 s on 16 vCPUs (AMD EPYC).", "r²SCAN single points at the full cutoff, on the fine mesh with a search for lower electronic states, and on the coarse mesh, in our DFT code, 7 runs (96 to 97 atoms): 28 to 37 s each on one H100.", "single points in PBEsol, RPBE, optB86b-vdW, in our DFT code, 2 runs (96 to 97 atoms): 12 to 39 s each on one H100.", "relaxations of a reference crystal or molecule in each functional, in our DFT code, 8 runs (1 to 8 atoms): 6 to 105 s each on 8 vCPUs (AMD EPYC).", "a search for forms and paths with the learned potential PET-OMat-S 1.0, which only proposes structures (97 atoms): 664 s on 8 vCPUs (AMD EPYC).", "a stretch of the search for the lowest path, which is many r²SCAN relaxations and elastic bands, in our DFT code (97 atoms): 159 s on one H100."]}